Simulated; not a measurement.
{"material": "Im-3m Mo(110) on I-43d Th₃P₄(110)", "family": "metals on semiconductors and insulators", "design": {"substrate": "Th3P4", "film": "Mo", "fit": 1}, "method": "One abrupt interface between two stoichiometric slabs in vacuum, at 0 K, with the film strained to the substrate. Indices are on the axes of each space group's standard setting. Each crystal was relaxed beforehand in r²SCAN+rVV10 in VASP. The learned potential PET-MAD ranked its faces and endings, and with D3 chose the arrangement, and but for magnetic metals and some other magnets set the film's thinning and inner displacements and each slab's far face, which DFT holds as they are. r²SCAN+rVV10 in our DFT code (PAW, 480 eV, dipole correction) relaxed up to 6 Å on each side of the interface, and the same atoms of each slab alone, for up to three pairs of endings. The values are those of the pair with the highest work of separation less the cost of its two cuts, which is the potential's less what the bare slabs gain in DFT. Band edges are those of the unstrained bulk crystals in HSE06, plus any spin–orbit shift from r²SCAN in VASP, lined up by the atoms' potentials in each slab's middle, and followed to the interface along any field there.", "check_against_measurements": {"summary": "The barriers were compared with published measurements on 249 pairs, whatever face was measured and with a pair's two barriers related by its measured gap, and were 0.45 eV off for electrons and 0.53 for holes (root mean square), with the largest misses on wide gaps. Their differences between two substrates under one metal beat predicting none, though for electrons only narrowly without the gaps of over 5 eV, but those between two metals on one substrate didn't: they were 0.44 eV off against 0.38, though 70% of those measured at 0.2 eV or more had the right sign. The works were compared with those of 62 pairs, mostly from liquid drops on ceramics or glass and then raised by 28% (the median by which the solid metals' calculated surface energies exceed their liquids' measured surface tensions), and were 0.76 J/m² too high on average, most of all on nitrides, SiC and diamond, and their differences were worse than predicting none (1.04 against 0.54 J/m²). The dipole is unchecked. Where two metals' barriers were calculated to differ by 0.65 eV or more, the measured difference was typically a third of that, so a ranking of metals is the calculation's, and may not hold in real contacts. The 25 electron barriers that were calculated at 0.6 eV or less, with 1.5 eV or more for holes, were 0.5 eV too low on average. About a fifth of the library was added after this comparison: most of its magnets, ordered alloys and semimetals, every crystal of over 24 atoms, and those with Pr, Nd or a noble gas. Eleven electron barriers with those metals, seven of them Cr's, were then 0.77 eV off, or 0.43 without Cr on BN, which was 2.2 eV too low. Three more were stopped unfinished.", "properties": {"electron barrier": {"bar": "missed, with an error in a change of substrate of 0.63 eV, against a bar of 0.40 and 1.31 for predicting no change", "least_change_taken_as_resolved": "0.65 eV"}, "hole barrier": {"bar": "missed, with an error in a change of substrate of 0.80 eV, against a bar of 0.40 and 1.71 for predicting no change", "least_change_taken_as_resolved": "0.8 eV"}}, "failed": {"a barrier's change between two metals on one substrate": "an error of 0.44 eV, against a bar of 0.40 and 0.38 for predicting no change", "work of separation": "an error in a change of 1.04 J/m², against a bar of 0.45 and 0.54 for predicting no change"}}, "warnings": ["Nothing tests how far the two crystals would react in time, or whether this interface could be grown. Other faces, endings or oxygen contents can give very different values."], "caution": "Some of these results are doubtful; see the notes after them.", "substrate": {"formula": "Th3P4", "space_group": "I-43d", "lattice_lengths_A": [8.649, 8.649, 8.649], "face": "(110)", "cells_in_the_ending": 1, "outer_planes_before_relaxing": "P, ThP at 0.9 Å, Th at 1.5 Å, ThP at 2.2 Å (the cut goes through a plane of P₂, and leaves it partly filled, with P)", "on_the_relaxed_bare_face": "each element's outermost atom lies at a depth of 0.0 Å for P and 0.8 Å for Th", "hse06_gap_eV": 0.55, "r2scan_rvv10_gap_without_spin_orbit_coupling_eV": 0.49, "spin_orbit_coupling_included": true, "bare_ionisation_energy_eV": 4.96, "bare_electron_affinity_eV": 4.42}, "film": {"formula": "Mo", "space_group": "Im-3m", "lattice_lengths_A": [3.149, 3.149, 3.149], "face": "(110)", "cells_in_the_ending": 1, "outer_planes_before_relaxing": "Mo, Mo at 2.2 Å", "note": "The lattice lengths are the unstrained crystal's, and the bare levels the strained film's.", "bare_work_function_eV": 4.85}, "fit": "8 cells of Mo(110) on 1 of Th₃P₄(110), with [1-1-2] along [1-1-1], in 52.9 Å² and 104 atoms; the film is strained by −2.9% and −2.9% in the plane and +2.0% along its normal", "values": {"electron_barrier_eV": -0.23, "hole_barrier_eV": 0.77, "work_of_separation_J_per_m2": 2.93, "shortest_distance_across_A": 2.35, "interface_dipole_eV": 0.66}, "standard_errors": {"electron_barrier_eV": 0.23, "hole_barrier_eV": 0.23, "interface_dipole_eV": 0.23}, "definitions": {"electron_barrier_eV": "The substrate's conduction edge less the Fermi level.", "hole_barrier_eV": "The Fermi level less the substrate's valence edge.", "work_of_separation_J_per_m2": "The energy to part the interface into two relaxed slabs, with the film still strained.", "shortest_distance_across_A": "The shortest distance between an atom of the substrate and one of the film.", "interface_dipole_eV": "How far joining raises the film's levels against the substrate's, from where a common vacuum level puts them.", "standard_errors": "Rough allowances for tied endings, a field in a slab, charge in r²SCAN's bands or a semimetal's gap on the k-mesh. They aren't statistical, and leave out the method's own error."}, "search": ["the learned potential PET-MAD, with D3's dispersion, relaxed 32 placings, and has a work of separation of 3.24 J/m² for this one", "Th₃P₄ ends, before relaxing and in one cell of its face, in P, ThP at 0.9 Å, Th at 1.5 Å, ThP at 2.2 Å (the cut goes through a plane of P₂, and leaves it partly filled, with P)"], "other_endings": [], "bonding": "shortest distance across 2.35 Å (Mo–P, the film's atom first); contacts within 1.17 times their covalent radii and 0.7 Å of both atoms' shortest: Mo–P 13.2 per nm² at 2.35–2.82 Å, Mo–Th 7.6 per nm² at 3.02–3.69 Å", "structure": {"cell_A": [[7.491, 0.0, 0.0], [-2.497, 7.062, 0.0], [0.0, 0.0, 50.4]], "symbols": "P Th P Th P Th P P Th P Th P Th P P Th P Th P Th P P Th P Th P Th P P Th P Th P Th P P Th P Th P Th P P Th P Th P Th P P Th P Th P Th P Mo Mo Mo Mo Mo Mo Mo Mo Mo Mo Mo Mo Mo Mo Mo Mo Mo Mo Mo Mo Mo Mo Mo Mo Mo Mo Mo Mo Mo Mo Mo Mo Mo Mo Mo Mo Mo Mo Mo Mo Mo Mo Mo Mo Mo Mo Mo Mo", "substrate_atoms": 56, "positions_from_the_learned_potential_A": [[0.76, 3.3, 6.66], [-0.4, 5.73, 7.51], [4.13, 0.65, 7.53], [6.73, 1.59, 8.23], [4.27, 5.62, 8.46], [2.9, 3.06, 8.66], [0.38, 4.24, 9.72], [1.59, 0.66, 9.66], [1.91, 6.64, 10.4], [5.28, 2.33, 10.56], [5.57, 5.28, 11.1], [2.86, 4.05, 11.68], [0.6, 2.22, 11.91], [0.07, 7.06, 12.65], [6.32, 0.0, 12.65], [4.37, 2.21, 13.41], [-0.86, 4.08, 13.61], [1.87, 5.3, 14.18], [1.64, 2.32, 14.75], [-1.87, 6.62, 14.94], [5.39, 0.66, 15.71], [4.14, 4.19, 15.71], [-0.62, 3.09, 16.47], [0.39, 5.85, 16.67], [3.12, 1.77, 17.24], [0.39, 0.55, 17.81], [3.12, 5.74, 18.0], [5.07, 3.53, 18.76], [1.32, 3.53, 18.76], [-0.62, 5.74, 19.53], [4.14, 0.55, 19.72], [-0.62, 1.77, 20.29], [4.14, 5.85, 20.86], [3.12, 3.09, 21.06], [0.39, 4.19, 21.82], [1.64, 0.66, 21.82], [1.87, 6.62, 22.59], [5.39, 2.32, 22.78], [-1.87, 5.3, 23.35], [2.89, 4.08, 23.92], [0.62, 2.21, 24.12], [2.57, 0.0, 24.88], [6.32, 0.0, 24.88], [4.36, 2.2, 25.62], [-0.86, 4.07, 25.8], [1.84, 5.3, 26.41], [1.62, 2.31, 27.03], [-1.84, 6.63, 27.12], [5.37, 0.74, 27.91], [4.13, 4.16, 27.83], [-0.63, 3.14, 28.68], [0.31, 5.84, 28.98], [3.01, 1.66, 29.51], [0.23, 0.97, 30.56], [3.13, 5.76, 29.91], [5.06, 3.38, 30.77], [0.29, 4.27, 43.74], [1.54, 3.38, 41.53], [0.29, 4.26, 39.27], [1.53, 3.38, 37.01], [0.28, 4.24, 34.65], [1.55, 3.42, 32.43], [0.29, 6.91, 43.74], [1.54, 6.03, 41.53], [0.29, 6.91, 39.27], [1.53, 6.02, 37.0], [0.31, 6.89, 34.73], [1.49, 6.07, 32.48], [5.28, 3.38, 43.74], [6.54, 2.5, 41.53], [5.28, 3.38, 39.27], [6.54, 2.5, 37.01], [5.29, 3.39, 34.74], [-0.86, 2.46, 32.38], [5.28, 6.03, 43.74], [-0.96, 5.15, 41.53], [5.28, 6.03, 39.27], [-0.95, 5.14, 37.0], [5.31, 6.03, 34.74], [-0.99, 5.12, 32.38], [0.29, 1.62, 43.74], [1.54, 0.73, 41.53], [0.29, 1.61, 39.27], [1.54, 0.73, 37.01], [0.31, 1.61, 34.75], [1.62, 0.75, 32.51], [2.79, 2.5, 43.74], [4.04, 1.61, 41.53], [2.79, 2.5, 39.27], [4.04, 1.61, 37.0], [2.78, 2.49, 34.76], [4.08, 1.61, 32.47], [2.79, 5.15, 43.74], [4.04, 4.26, 41.53], [2.79, 5.15, 39.27], [4.04, 4.26, 37.01], [2.76, 5.16, 34.79], [3.96, 4.29, 32.62], [5.28, 0.73, 43.74], [4.04, 6.91, 41.53], [5.28, 0.73, 39.27], [4.04, 6.91, 37.01], [5.3, 0.76, 34.73], [4.07, 6.92, 32.56]], "relaxed_positions_A": [[0.76, 3.3, 6.66], [-0.4, 5.73, 7.51], [4.13, 0.65, 7.53], [6.73, 1.59, 8.23], [4.27, 5.62, 8.46], [2.9, 3.06, 8.66], [0.38, 4.24, 9.72], [1.59, 0.66, 9.66], [1.91, 6.64, 10.4], [5.28, 2.33, 10.56], [5.57, 5.28, 11.1], [2.86, 4.05, 11.68], [0.6, 2.22, 11.91], [0.07, 7.06, 12.65], [6.32, 0.0, 12.65], [4.37, 2.21, 13.41], [-0.86, 4.08, 13.61], [1.87, 5.3, 14.18], [1.64, 2.32, 14.75], [-1.87, 6.62, 14.94], [5.39, 0.66, 15.71], [4.14, 4.19, 15.71], [-0.62, 3.09, 16.47], [0.39, 5.85, 16.67], [3.12, 1.77, 17.24], [0.39, 0.55, 17.81], [3.12, 5.74, 18.0], [5.07, 3.53, 18.76], [1.32, 3.53, 18.76], [-0.62, 5.74, 19.53], [4.14, 0.55, 19.72], [-0.62, 1.77, 20.29], [4.14, 5.85, 20.86], [3.12, 3.09, 21.06], [0.39, 4.19, 21.82], [1.64, 0.66, 21.82], [1.87, 6.62, 22.59], [5.39, 2.32, 22.78], [-1.87, 5.3, 23.35], [2.89, 4.08, 23.92], [0.62, 2.21, 24.12], [2.57, 0.0, 24.88], [6.32, 0.0, 24.88], [4.36, 2.2, 25.64], [-0.86, 4.07, 25.81], [1.86, 5.29, 26.42], [1.62, 2.29, 27.06], [-1.84, 6.6, 27.1], [5.38, 0.7, 27.92], [4.13, 4.17, 27.88], [-0.65, 3.13, 28.68], [0.29, 5.85, 28.93], [3.05, 1.67, 29.58], [0.24, 1.07, 30.66], [3.12, 5.79, 30.0], [5.1, 3.36, 30.83], [0.33, 4.28, 43.84], [1.58, 3.39, 41.63], [0.33, 4.27, 39.36], [1.57, 3.39, 37.11], [0.31, 4.25, 34.75], [1.59, 3.44, 32.47], [0.33, 6.92, 43.84], [1.58, 6.04, 41.63], [0.33, 6.92, 39.36], [1.57, 6.04, 37.08], [0.35, 6.9, 34.82], [1.55, 6.06, 32.6], [5.32, 3.39, 43.84], [6.57, 2.51, 41.63], [5.32, 3.39, 39.36], [6.57, 2.51, 37.09], [5.33, 3.41, 34.83], [-0.85, 2.51, 32.54], [5.32, 6.04, 43.84], [-0.92, 5.16, 41.63], [5.32, 6.04, 39.36], [-0.92, 5.15, 37.09], [5.34, 6.04, 34.82], [-0.91, 5.15, 32.45], [0.33, 1.63, 43.84], [1.58, 0.74, 41.63], [0.33, 1.63, 39.36], [1.58, 0.74, 37.1], [0.35, 1.62, 34.85], [1.64, 0.75, 32.63], [2.82, 2.51, 43.84], [4.08, 1.63, 41.63], [2.82, 2.51, 39.36], [4.07, 1.62, 37.1], [2.82, 2.5, 34.83], [4.11, 1.6, 32.55], [2.82, 5.16, 43.84], [4.08, 4.27, 41.63], [2.82, 5.16, 39.36], [4.07, 4.28, 37.1], [2.81, 5.16, 34.86], [4.02, 4.29, 32.7], [5.32, 0.75, 43.84], [4.08, 6.92, 41.63], [5.32, 0.74, 39.36], [4.07, 6.92, 37.11], [5.33, 0.77, 34.81], [4.1, 6.91, 32.63]], "largest_force_eV_per_A": 0.074}, "notes_on_the_results": {"known_limit": "Against measurements of liquid metals on crystals with a gap, this method's works of separation did worse than predicting no change. They are those of ideal, clean faces, and can be many times the measured ones, above all on diamond, SiC and nitrides. ", "warnings": ["Th₃P₄'s bare levels, and so the dipole, are those of its partly filled plane, and may be far from a real surface's. So may the line-up, where the crystals hardly bond.", "The Fermi level has reached r²SCAN's own conduction band, whose carriers hold it back, so the barriers are less sure. The edges are read just behind the relaxed atoms.", "A negative barrier's size isn't reliable, since the edges were corrected after the charge had settled, and the k-mesh misses the band's extremum. It means that there is little or no barrier, and that the other is about the gap."]}, "run_times": ["structure search with the learned potential PET-MAD and D3 (104 atoms): 120 s on 16 vCPUs (AMD EPYC).", "r²SCAN+rVV10 potentials and edges of a bulk crystal in our DFT code (14 atoms): 12 s on 16 vCPUs (AMD EPYC).", "HSE06 band edges of a bulk crystal in our DFT code (14 atoms): 38 s on 16 vCPUs (AMD EPYC).", "r²SCAN+rVV10 relaxation of a slab in our DFT code, 3 runs (48 to 104 atoms): 59 to 357 s each on 16 vCPUs (AMD EPYC, Intel Xeon).", "r²SCAN+rVV10 single point of a slab in our DFT code (104 atoms): 301 s on 60 vCPUs (Intel Xeon).", "r²SCAN+rVV10 single point of a slab in our DFT code, 2 runs (48 to 56 atoms): 36 to 137 s each on 16 vCPUs (AMD EPYC, Intel Xeon)."]}